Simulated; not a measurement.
{"formula": "La2Cr2Ge2N", "space_group": "C2/m", "property": "altermagnetism and spin splitting", "method": {"name": "r²SCAN", "program": "dft", "known_error": "Its classing of a given order agreed with a second analysis for all 137 antiferromagnets in our tests, so it is as sure as the calculated order and structure."}, "notes": ["These values belong to the calculated collinear order, which may well not be the real one, and another order would have others.", "The remaining notes are on the crystal's structure and ground state.", "r²SCAN can give a metal moments that are too large, or that the real one lacks, and can choose the wrong order."], "structure": {"cell": {"a": 11.395, "b": 4.004, "c": 7.425, "beta": 127.16}, "sites": [["La", "4i", 0.4345, 0, 0.7166], ["Cr", "4i", 0.1995, 0, 0.0776], ["Ge", "4i", 0.1427, 0, 0.6795], ["N", "2a", 0, 0, 0]], "relaxed_in": "r²SCAN", "starting_structure": "a guess, made by putting other elements into a known structure and scaling its cell"}, "values": {"is_altermagnet": false, "largest_spin_moment_within_a_sphere_μB": 2.5}, "ground_state": {"method": "r²SCAN", "program": "dft", "energy_above_hull_meV_per_atom": 6, "magnetic_order": "antiferromagnetic"}, "notes_on_the_results": {"notes": ["In the calculated order, spins are opposed in all of the Cr–Cr pairs at 2.87 Å and in all at 3.96 Å. The real crystal's pattern can be another.", "It isn't an altermagnet, since an inversion takes one spin's atoms to the other's, which makes the two spins' bands the same at every k-point. None of the orders that were searched is one."]}}